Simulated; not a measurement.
{"material": "Cmc2₁ BaMgF₄(010) on P6₃/mmc WS₂(0001)", "family": "junctions of semiconductors and insulators", "design": {"substrate": "WS2", "film": "BaMgF4", "fit": 1}, "method": "One abrupt interface between two stoichiometric slabs in vacuum, at 0 K, with the film strained to the substrate. Indices are on the axes of each space group's standard setting. Each crystal was relaxed beforehand in r²SCAN+rVV10 in VASP. The learned potential PET-MAD ranked its faces and endings, and with D3 chose the arrangement, and but for magnetic metals and some other magnets set the film's thinning and inner displacements and each slab's far face, which DFT holds as they are. r²SCAN+rVV10 in our DFT code (PAW, 480 eV, dipole correction) relaxed up to 6 Å on each side of the interface, and the same atoms of each slab alone, for up to three pairs of endings. The values are those of the pair with the highest work of separation less the cost of its two cuts, which is the potential's less what the bare slabs gain in DFT. Band edges are those of the unstrained bulk crystals in HSE06, plus any spin–orbit shift from r²SCAN in VASP, lined up by the atoms' potentials in each slab's middle, and followed to the interface along any field there.", "check_against_measurements": {"summary": "The valence offsets were compared with published measurements on 103 pairs, whatever face was measured, and the conduction offsets on 40, many of them derived from measured gaps. They were 0.91 and 0.93 eV off (root mean square). Half of the valence offsets were within 0.38 eV, but 19 missed by over 1 eV, and the worst by 3.9 eV. Sorted afterwards, those with a face that is said to be made neutral by a partly filled plane, or with a warning of a field, did no better than predicting no change, and those with a gap of over 6 eV were about 1.2 eV off. The work and the dipole are unchecked. About a fifth of the library was added after this comparison: most of its magnets, ordered alloys and semimetals, every crystal of over 24 atoms, and those with Pr, Nd or a noble gas.", "properties": {"valence offset": {"bar": "missed, with a mean error in a change of 0.92 eV, against a bar of 0.35 and 1.76 for predicting no change", "least_change_taken_as_resolved": "0.95 eV"}, "conduction offset": {"bar": "missed, with a mean error in a change of 0.70 eV, against a bar of 0.35 and 1.42 for predicting no change", "least_change_taken_as_resolved": "0.95 eV"}}}, "known_limit": "Our DFT code often warns that a k-mesh, which is shifted off Γ, lacks the crystal's symmetry. For 107 bulk crystals with that warning, the HSE06 gaps were within 0.1 eV of VASP's. Its effect on the slabs is untested.", "warnings": ["Nothing tests how far the two crystals would react in time, or whether this interface could be grown. Other faces, endings or oxygen contents can give very different values."], "substrate": {"formula": "WS2", "space_group": "P6_3/mmc", "lattice_lengths_A": [3.167, 3.167, 12.419], "face": "(0001)", "cells_in_the_ending": 1, "outer_planes_before_relaxing": "S, W at 1.6 Å", "on_the_relaxed_bare_face": "each element's outermost atom lies at a depth of 0.0 Å for S and 1.6 Å for W", "hse06_gap_eV": 1.5, "r2scan_rvv10_gap_without_spin_orbit_coupling_eV": 1.11, "spin_orbit_coupling_included": true, "bare_ionisation_energy_eV": 5.46, "bare_electron_affinity_eV": 3.95}, "film": {"formula": "BaMgF4", "space_group": "Cmc2_1", "lattice_lengths_A": [4.108, 14.245, 5.765], "face": "(010)", "cells_in_the_ending": 1, "outer_planes_before_relaxing": "F, F at 0.4 Å, Ba at 0.7 Å, MgF at 1.6 Å", "on_the_relaxed_bare_face": "each element's outermost atom lies at a depth of 0.0 Å for F, 0.8 Å for Ba and 1.5 Å for Mg", "note": "The lattice lengths are the unstrained crystal's, and the bare levels the strained film's.", "hse06_gap_eV": 9.46, "r2scan_rvv10_gap_without_spin_orbit_coupling_eV": 8.11, "spin_orbit_coupling_included": true, "bare_ionisation_energy_eV": 10.03, "bare_electron_affinity_eV": 0.56}, "fit": "3 cells of BaMgF₄(010) on 8 of WS₂(0001), with [001] along [1-100], in 69.5 Å² and 204 atoms; the film is strained by +2.8% and −4.8% in the plane and +1.1% along its normal", "values": {"valence_offset_eV": -4.78, "conduction_offset_eV": 3.18, "work_of_separation_J_per_m2": 0.31, "shortest_distance_across_A": 2.95, "interface_dipole_eV": -0.21, "alignment": "straddling (type I), with the lower conduction edge in WS₂ and the higher valence edge in WS₂"}, "standard_errors": {}, "definitions": {"valence_offset_eV": "The film's valence edge less the substrate's.", "conduction_offset_eV": "The film's conduction edge less the substrate's.", "work_of_separation_J_per_m2": "The energy to part the interface into two relaxed slabs, with the film still strained.", "shortest_distance_across_A": "The shortest distance between an atom of the substrate and one of the film.", "interface_dipole_eV": "How far joining raises the film's levels against the substrate's, from where a common vacuum level puts them."}, "search": ["the learned potential PET-MAD, with D3's dispersion, relaxed 32 placings, and has a work of separation of 0.32 J/m² for this one", "WS₂ ends, before relaxing and in one cell of its face, in S, W at 1.6 Å", "BaMgF₄ ends, before relaxing and in one cell of its face, in F, F at 0.4 Å, Ba at 0.7 Å, MgF at 1.6 Å"], "other_endings": [], "bonding": "shortest distance across 2.95 Å (F–S, the film's atom first); contacts within 1.17 times their covalent radii and 0.7 Å of both atoms' shortest: Ba–S 4.3 per nm² at 3.51–3.59 Å", "structure": {"cell_A": [[0.0, 5.486, 0.0], [-12.67, 0.0, 0.0], [0.0, 0.0, 57.6]], "symbols": "S W S S W S S W S S W S S W S S W S S W S S W S S W S S W S S W S S W S S W S S W S S W S S W S S W S S W S S W S S W S S W S S W S S W S S W S S W S S W S S W S S W S S W S S W S S W S S W S F F Ba Mg F F F F Mg Ba F F F F Ba Mg F F F F Mg Ba F F F F Ba Mg F F F F Mg Ba F F F F Ba Mg F F F F Mg Ba F F F F Ba Mg F F F F Mg Ba F F F F Ba Mg F F F F Mg Ba F F F F Ba Mg F F F F Mg Ba F F F F Ba Mg F F F F Mg Ba F F F F Ba Mg F F F F Mg Ba F F", "substrate_atoms": 96, "positions_from_the_learned_potential_A": [[-7.92, 0.91, 6.63], [-9.5, 1.83, 8.19], [-7.92, 0.91, 9.75], [-9.5, 1.83, 12.8], [-7.92, 0.91, 14.36], [-9.5, 1.83, 15.93], [-7.92, 0.91, 19.01], [-9.5, 1.83, 20.57], [-7.92, 0.91, 22.14], [-9.49, 1.82, 25.2], [-7.9, 0.92, 26.77], [-9.49, 1.83, 28.33], [-9.5, 3.66, 6.63], [-11.09, 4.57, 8.19], [-9.5, 3.66, 9.75], [-11.09, 4.57, 12.8], [-9.5, 3.66, 14.36], [-11.09, 4.57, 15.93], [-9.5, 3.66, 19.01], [-11.09, 4.57, 20.57], [-9.5, 3.66, 22.14], [-11.08, 4.57, 25.21], [-9.49, 3.65, 26.76], [-11.06, 4.57, 28.31], [-4.75, 0.91, 6.63], [-6.34, 1.83, 8.19], [-4.75, 0.91, 9.75], [-6.33, 1.83, 12.8], [-4.75, 0.91, 14.36], [-6.33, 1.83, 15.93], [-4.75, 0.91, 19.01], [-6.33, 1.83, 20.57], [-4.75, 0.91, 22.14], [-6.32, 1.83, 25.21], [-4.74, 0.92, 26.78], [-6.32, 1.83, 28.33], [-6.33, 3.66, 6.63], [-7.92, 4.57, 8.19], [-6.33, 3.66, 9.75], [-7.92, 4.57, 12.8], [-6.33, 3.66, 14.36], [-7.92, 4.57, 15.93], [-6.33, 3.66, 19.01], [-7.92, 4.57, 20.57], [-6.33, 3.66, 22.14], [-7.9, 4.58, 25.21], [-6.32, 3.65, 26.77], [-7.91, 4.57, 28.31], [-1.58, 0.91, 6.63], [-3.17, 1.83, 8.19], [-1.58, 0.91, 9.75], [-3.17, 1.83, 12.8], [-1.58, 0.91, 14.36], [-3.17, 1.83, 15.93], [-1.58, 0.91, 19.01], [-3.17, 1.83, 20.57], [-1.58, 0.91, 22.14], [-3.15, 1.83, 25.21], [-1.57, 0.92, 26.78], [-3.15, 1.83, 28.33], [-3.17, 3.66, 6.63], [-4.75, 4.57, 8.19], [-3.17, 3.66, 9.75], [-4.75, 4.57, 12.8], [-3.17, 3.66, 14.36], [-4.75, 4.57, 15.93], [-3.17, 3.66, 19.01], [-4.75, 4.57, 20.57], [-3.17, 3.66, 22.14], [-4.73, 4.57, 25.22], [-3.15, 3.65, 26.78], [-4.74, 4.57, 28.33], [-11.08, 0.91, 6.63], [-0.0, 1.83, 8.19], [-11.09, 0.91, 9.75], [-12.67, 1.83, 12.8], [-11.09, 0.91, 14.36], [-12.67, 1.83, 15.93], [-11.09, 0.91, 19.01], [-12.67, 1.83, 20.57], [-11.09, 0.91, 22.14], [-12.66, 1.82, 25.21], [-11.07, 0.92, 26.77], [-12.65, 1.83, 28.34], [-12.67, 3.66, 6.63], [-1.58, 4.57, 8.19], [-12.67, 3.66, 9.75], [-1.58, 4.57, 12.8], [-0.0, 3.66, 14.36], [-1.58, 4.57, 15.93], [-0.0, 3.66, 19.01], [-1.58, 4.57, 20.57], [-0.0, 3.66, 22.14], [-1.57, 4.57, 25.22], [-12.65, 3.65, 26.77], [-1.56, 4.57, 28.33], [-11.45, 3.12, 50.97], [-11.45, 0.41, 50.61], [-9.34, 1.76, 50.13], [-11.45, 4.36, 49.51], [-9.34, 4.38, 49.37], [-11.45, 2.7, 48.44], [-11.45, 5.41, 47.86], [-9.33, 1.62, 46.99], [-11.45, 1.6, 46.87], [-9.34, 4.48, 46.04], [-11.45, 3.05, 45.65], [-11.45, 0.44, 45.32], [-9.34, 3.18, 43.77], [-0.89, 0.31, 43.43], [-11.45, 1.74, 43.04], [-9.34, 4.34, 42.22], [-11.45, 4.35, 42.11], [-9.34, 2.65, 41.27], [-9.34, 5.39, 40.62], [-11.45, 1.61, 39.77], [-9.34, 1.59, 39.67], [-11.45, 4.48, 38.84], [-9.34, 3.05, 38.45], [-0.89, 0.44, 38.12], [-11.45, 3.18, 36.57], [-11.45, 0.31, 36.23], [-9.34, 1.73, 35.84], [-11.41, 4.34, 35.01], [-9.33, 4.36, 34.96], [-11.42, 2.65, 34.03], [-11.4, 5.42, 33.43], [-0.88, 1.62, 32.57], [-11.43, 1.61, 32.4], [-0.89, 4.48, 31.77], [-11.46, 3.13, 31.27], [-11.51, 0.41, 30.91], [-3.0, 3.12, 50.97], [-3.0, 0.41, 50.61], [-0.89, 1.76, 50.13], [-3.0, 4.36, 49.51], [-0.89, 4.38, 49.37], [-3.0, 2.7, 48.44], [-3.0, 5.41, 47.86], [-0.89, 1.62, 46.99], [-3.0, 1.6, 46.87], [-0.89, 4.48, 46.04], [-3.0, 3.05, 45.65], [-3.0, 0.44, 45.32], [-0.89, 3.18, 43.77], [-5.11, 0.31, 43.43], [-3.0, 1.74, 43.04], [-0.89, 4.34, 42.22], [-3.0, 4.35, 42.11], [-0.89, 2.65, 41.27], [-0.89, 5.39, 40.62], [-3.0, 1.61, 39.77], [-0.89, 1.59, 39.67], [-3.0, 4.48, 38.84], [-0.89, 3.05, 38.45], [-5.11, 0.44, 38.12], [-3.0, 3.18, 36.57], [-3.0, 0.31, 36.23], [-0.88, 1.73, 35.83], [-3.0, 4.34, 35.03], [-0.88, 4.36, 34.89], [-3.01, 2.68, 34.02], [-3.0, 5.45, 33.47], [-5.11, 1.63, 32.55], [-3.0, 1.61, 32.4], [-5.11, 4.47, 31.8], [-3.0, 3.12, 31.27], [-3.0, 0.37, 30.94], [-7.22, 3.12, 50.97], [-7.22, 0.41, 50.61], [-5.11, 1.76, 50.13], [-7.22, 4.36, 49.51], [-5.11, 4.38, 49.37], [-7.22, 2.7, 48.44], [-7.22, 5.41, 47.86], [-5.11, 1.62, 46.99], [-7.22, 1.6, 46.87], [-5.11, 4.48, 46.04], [-7.22, 3.05, 45.65], [-7.22, 0.44, 45.32], [-5.11, 3.18, 43.77], [-9.34, 0.31, 43.43], [-7.22, 1.74, 43.04], [-5.11, 4.34, 42.22], [-7.22, 4.35, 42.11], [-5.11, 2.65, 41.27], [-5.11, 5.39, 40.62], [-7.22, 1.61, 39.77], [-5.11, 1.59, 39.67], [-7.22, 4.48, 38.84], [-5.11, 3.05, 38.45], [-9.34, 0.44, 38.12], [-7.22, 3.18, 36.57], [-7.22, 0.31, 36.23], [-5.12, 1.73, 35.83], [-7.26, 4.34, 35.01], [-5.12, 4.36, 34.89], [-7.24, 2.66, 34.02], [-7.27, 5.43, 33.43], [-9.33, 1.63, 32.42], [-7.24, 1.61, 32.39], [-9.34, 4.52, 31.51], [-7.21, 3.13, 31.25], [-7.15, 0.39, 30.91]], "relaxed_positions_A": [[-7.92, 0.91, 6.63], [-9.5, 1.83, 8.19], [-7.92, 0.91, 9.75], [-9.5, 1.83, 12.8], [-7.92, 0.91, 14.36], [-9.5, 1.83, 15.93], [-7.92, 0.91, 19.01], [-9.5, 1.83, 20.57], [-7.92, 0.91, 22.14], [-9.49, 1.81, 25.21], [-7.9, 0.91, 26.78], [-9.49, 1.82, 28.35], [-9.5, 3.66, 6.63], [-11.09, 4.57, 8.19], [-9.5, 3.66, 9.75], [-11.09, 4.57, 12.8], [-9.5, 3.66, 14.36], [-11.09, 4.57, 15.93], [-9.5, 3.66, 19.01], [-11.09, 4.57, 20.57], [-9.5, 3.66, 22.14], [-11.08, 4.57, 25.21], [-9.49, 3.65, 26.76], [-11.06, 4.56, 28.33], [-4.75, 0.91, 6.63], [-6.34, 1.83, 8.19], [-4.75, 0.91, 9.75], [-6.33, 1.83, 12.8], [-4.75, 0.91, 14.36], [-6.33, 1.83, 15.93], [-4.75, 0.91, 19.01], [-6.33, 1.83, 20.57], [-4.75, 0.91, 22.14], [-6.32, 1.82, 25.21], [-4.74, 0.92, 26.78], [-6.32, 1.83, 28.34], [-6.33, 3.66, 6.63], [-7.92, 4.57, 8.19], [-6.33, 3.66, 9.75], [-7.92, 4.57, 12.8], [-6.33, 3.66, 14.36], [-7.92, 4.57, 15.93], [-6.33, 3.66, 19.01], [-7.92, 4.57, 20.57], [-6.33, 3.66, 22.14], [-7.9, 4.57, 25.21], [-6.32, 3.65, 26.78], [-7.91, 4.56, 28.33], [-1.58, 0.91, 6.63], [-3.17, 1.83, 8.19], [-1.58, 0.91, 9.75], [-3.17, 1.83, 12.8], [-1.58, 0.91, 14.36], [-3.17, 1.83, 15.93], [-1.58, 0.91, 19.01], [-3.17, 1.83, 20.57], [-1.58, 0.91, 22.14], [-3.15, 1.83, 25.22], [-1.57, 0.91, 26.78], [-3.16, 1.83, 28.34], [-3.17, 3.66, 6.63], [-4.75, 4.57, 8.19], [-3.17, 3.66, 9.75], [-4.75, 4.57, 12.8], [-3.17, 3.66, 14.36], [-4.75, 4.57, 15.93], [-3.17, 3.66, 19.01], [-4.75, 4.57, 20.57], [-3.17, 3.66, 22.14], [-4.74, 4.57, 25.22], [-3.15, 3.65, 26.78], [-4.74, 4.57, 28.34], [-11.08, 0.91, 6.63], [-0.0, 1.83, 8.19], [-11.09, 0.91, 9.75], [-12.67, 1.83, 12.8], [-11.09, 0.91, 14.36], [-12.67, 1.83, 15.93], [-11.09, 0.91, 19.01], [-12.67, 1.83, 20.57], [-11.09, 0.91, 22.14], [-12.66, 1.82, 25.22], [-11.07, 0.91, 26.78], [-12.66, 1.82, 28.35], [-12.67, 3.66, 6.63], [-1.58, 4.57, 8.19], [-12.67, 3.66, 9.75], [-1.58, 4.57, 12.8], [0.0, 3.66, 14.36], [-1.58, 4.57, 15.93], [0.0, 3.66, 19.01], [-1.58, 4.57, 20.57], [0.0, 3.66, 22.14], [-1.57, 4.57, 25.22], [-12.65, 3.65, 26.77], [-1.56, 4.57, 28.34], [-11.45, 3.13, 50.98], [-11.45, 0.41, 50.62], [-9.34, 1.76, 50.14], [-11.45, 4.36, 49.51], [-9.34, 4.38, 49.38], [-11.45, 2.7, 48.44], [-11.45, 5.41, 47.87], [-9.33, 1.62, 47.0], [-11.45, 1.6, 46.88], [-9.34, 4.48, 46.05], [-11.45, 3.06, 45.66], [-11.45, 0.44, 45.32], [-9.33, 3.18, 43.77], [-0.89, 0.31, 43.44], [-11.45, 1.74, 43.05], [-9.34, 4.34, 42.22], [-11.45, 4.35, 42.12], [-9.33, 2.65, 41.27], [-9.33, 5.39, 40.63], [-11.45, 1.61, 39.78], [-9.34, 1.59, 39.67], [-11.45, 4.48, 38.85], [-9.34, 3.06, 38.46], [-0.89, 0.44, 38.12], [-11.45, 3.18, 36.57], [-11.45, 0.31, 36.24], [-9.34, 1.73, 35.85], [-11.42, 4.34, 35.02], [-9.34, 4.36, 34.95], [-11.43, 2.66, 34.04], [-11.4, 5.44, 33.45], [-0.89, 1.64, 32.56], [-11.44, 1.62, 32.4], [-0.9, 4.48, 31.82], [-11.46, 3.15, 31.28], [-11.5, 0.4, 30.93], [-3.0, 3.13, 50.98], [-3.0, 0.41, 50.62], [-0.89, 1.76, 50.14], [-3.0, 4.36, 49.51], [-0.89, 4.38, 49.38], [-3.0, 2.7, 48.44], [-3.0, 5.41, 47.87], [-0.89, 1.62, 47.0], [-3.0, 1.6, 46.88], [-0.89, 4.48, 46.05], [-3.0, 3.06, 45.66], [-3.0, 0.44, 45.32], [-0.89, 3.18, 43.77], [-5.11, 0.31, 43.44], [-3.0, 1.74, 43.05], [-0.89, 4.34, 42.22], [-3.0, 4.35, 42.12], [-0.89, 2.65, 41.27], [-0.89, 5.39, 40.63], [-3.0, 1.61, 39.78], [-0.89, 1.59, 39.67], [-3.0, 4.48, 38.85], [-0.89, 3.06, 38.46], [-5.11, 0.44, 38.12], [-3.0, 3.18, 36.57], [-3.0, 0.31, 36.24], [-0.88, 1.74, 35.83], [-3.0, 4.34, 35.03], [-0.88, 4.37, 34.89], [-3.0, 2.69, 34.02], [-3.0, 5.46, 33.48], [-5.11, 1.64, 32.56], [-3.0, 1.61, 32.4], [-5.11, 4.48, 31.84], [-3.0, 3.13, 31.28], [-3.01, 0.36, 30.95], [-7.22, 3.13, 50.98], [-7.22, 0.41, 50.62], [-5.11, 1.76, 50.14], [-7.22, 4.36, 49.51], [-5.11, 4.38, 49.38], [-7.22, 2.7, 48.44], [-7.22, 5.41, 47.87], [-5.11, 1.62, 47.0], [-7.22, 1.6, 46.88], [-5.11, 4.48, 46.05], [-7.22, 3.06, 45.66], [-7.22, 0.44, 45.32], [-5.11, 3.18, 43.77], [-9.34, 0.31, 43.44], [-7.22, 1.74, 43.05], [-5.11, 4.34, 42.22], [-7.22, 4.35, 42.12], [-5.11, 2.65, 41.27], [-5.11, 5.39, 40.63], [-7.22, 1.61, 39.78], [-5.11, 1.59, 39.67], [-7.22, 4.48, 38.85], [-5.11, 3.06, 38.46], [-9.34, 0.44, 38.12], [-7.22, 3.18, 36.57], [-7.22, 0.31, 36.24], [-5.12, 1.74, 35.83], [-7.25, 4.34, 35.02], [-5.12, 4.37, 34.89], [-7.23, 2.66, 34.03], [-7.27, 5.44, 33.45], [-9.33, 1.64, 32.46], [-7.23, 1.62, 32.39], [-9.34, 4.52, 31.63], [-7.21, 3.14, 31.27], [-7.17, 0.39, 30.93]], "largest_force_eV_per_A": 0.061}, "run_times": ["structure search with the learned potential PET-MAD and D3 (204 atoms): 445 s on 16 vCPUs (AMD EPYC).", "r²SCAN+rVV10 potentials and edges of a bulk crystal in our DFT code, 2 runs (6 to 12 atoms): 6 to 7 s each on 16 vCPUs (AMD EPYC).", "HSE06 band edges of a bulk crystal in our DFT code, 2 runs (6 to 12 atoms): 10 to 13 s each on 16 vCPUs (AMD EPYC).", "r²SCAN+rVV10 relaxation of a slab in our DFT code, 3 runs (96 to 204 atoms): 66 to 580 s each on 16 vCPUs (AMD EPYC).", "r²SCAN+rVV10 single point of a slab in our DFT code, 3 runs (96 to 204 atoms): 49 to 276 s each on 16 vCPUs (AMD EPYC, Intel Xeon)."]}